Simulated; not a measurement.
{"material": "Pnma Sr₂Ge(100) on P2/c ZnWO₄(010)", "family": "junctions of semiconductors and insulators", "design": {"substrate": "ZnWO4", "film": "Sr2Ge", "fit": 1}, "method": "One abrupt interface between two stoichiometric slabs in vacuum, at 0 K, with the film strained to the substrate. Indices are on the axes of each space group's standard setting. Each crystal was relaxed beforehand in r²SCAN+rVV10 in VASP. The learned potential PET-MAD ranked its faces and endings, and with D3 chose the arrangement, and but for magnetic metals and some other magnets set the film's thinning and inner displacements and each slab's far face, which DFT holds as they are. r²SCAN+rVV10 in our DFT code (PAW, 480 eV, dipole correction) relaxed up to 6 Å on each side of the interface, and the same atoms of each slab alone, for up to three pairs of endings. The values are those of the pair with the highest work of separation less the cost of its two cuts, which is the potential's less what the bare slabs gain in DFT. Band edges are those of the unstrained bulk crystals in HSE06, plus any spin–orbit shift from r²SCAN in VASP, lined up by the atoms' potentials in each slab's middle, and followed to the interface along any field there.", "check_against_measurements": {"summary": "The valence offsets were compared with published measurements on 103 pairs, whatever face was measured, and the conduction offsets on 40, many of them derived from measured gaps. They were 0.91 and 0.93 eV off (root mean square). Half of the valence offsets were within 0.38 eV, but 19 missed by over 1 eV, and the worst by 3.9 eV. Sorted afterwards, those with a face that is said to be made neutral by a partly filled plane, or with a warning of a field, did no better than predicting no change, and those with a gap of over 6 eV were about 1.2 eV off. The work and the dipole are unchecked. About a fifth of the library was added after this comparison: most of its magnets, ordered alloys and semimetals, every crystal of over 24 atoms, and those with Pr, Nd or a noble gas.", "properties": {"valence offset": {"bar": "missed, with a mean error in a change of 0.92 eV, against a bar of 0.35 and 1.76 for predicting no change", "least_change_taken_as_resolved": "0.95 eV"}, "conduction offset": {"bar": "missed, with a mean error in a change of 0.70 eV, against a bar of 0.35 and 1.42 for predicting no change", "least_change_taken_as_resolved": "0.95 eV"}}}, "warnings": ["Nothing tests how far the two crystals would react in time, or whether this interface could be grown. Other faces, endings or oxygen contents can give very different values."], "caution": "Some of these results are doubtful; see the notes after them.", "substrate": {"formula": "ZnWO4", "space_group": "P2/c", "lattice_lengths_A": [4.661, 5.689, 4.908], "face": "(010)", "cells_in_the_ending": 1, "outer_planes_before_relaxing": "O₂, Zn at 0.3 Å, W at 1.1 Å, O₂ at 1.6 Å", "on_the_relaxed_bare_face": "each element's outermost atom lies at a depth of 0.0 Å for O, 0.5 Å for Zn and 1.1 Å for W", "hse06_gap_eV": 4.35, "r2scan_rvv10_gap_without_spin_orbit_coupling_eV": 3.26, "spin_orbit_coupling_included": true, "bare_ionisation_energy_eV": 8.18, "bare_electron_affinity_eV": 3.83}, "film": {"formula": "Sr2Ge", "space_group": "Pnma", "lattice_lengths_A": [8.11, 5.14, 9.569], "face": "(100)", "cells_in_the_ending": 1, "outer_planes_before_relaxing": "Sr, Sr at 1.1 Å, Ge₂ at 1.9 Å, Sr at 2.7 Å", "on_the_relaxed_bare_face": "each element's outermost atom lies at a depth of 0.0 Å for Sr and 1.2 Å for Ge", "note": "The lattice lengths are the unstrained crystal's, and the bare levels the strained film's.", "hse06_gap_eV": 0.78, "r2scan_rvv10_gap_without_spin_orbit_coupling_eV": 0.64, "spin_orbit_coupling_included": true, "bare_ionisation_energy_eV": 2.07, "bare_electron_affinity_eV": 1.29}, "fit": "1 cell of Sr₂Ge(100) on 2 of ZnWO₄(010), with [010] along [001], in 45.8 Å² and 132 atoms; the film is strained by −2.5% and −4.6% in the plane and +2.5% along its normal", "values": {"valence_offset_eV": 3.95, "conduction_offset_eV": 0.39, "work_of_separation_J_per_m2": 1.09, "shortest_distance_across_A": 2.43, "interface_dipole_eV": -2.15, "alignment": "staggered (type II), with the lower conduction edge in ZnWO₄ and the higher valence edge in Sr₂Ge"}, "standard_errors": {"valence_offset_eV": 0.2, "conduction_offset_eV": 0.2, "interface_dipole_eV": 0.2}, "definitions": {"valence_offset_eV": "The film's valence edge less the substrate's.", "conduction_offset_eV": "The film's conduction edge less the substrate's.", "work_of_separation_J_per_m2": "The energy to part the interface into two relaxed slabs, with the film still strained.", "shortest_distance_across_A": "The shortest distance between an atom of the substrate and one of the film.", "interface_dipole_eV": "How far joining raises the film's levels against the substrate's, from where a common vacuum level puts them.", "standard_errors": "Rough allowances for tied endings, a field in a slab, charge in r²SCAN's bands or a semimetal's gap on the k-mesh. They aren't statistical, and leave out the method's own error."}, "search": ["the learned potential PET-MAD, with D3's dispersion, relaxed 32 placings, and has a work of separation of 1.25 J/m² for this one", "ZnWO₄ ends, before relaxing and in one cell of its face, in O₂, Zn at 0.3 Å, W at 1.1 Å, O₂ at 1.6 Å", "Sr₂Ge ends, before relaxing and in one cell of its face, in Sr, Sr at 1.1 Å, Ge₂ at 1.9 Å, Sr at 2.7 Å"], "other_endings": [], "bonding": "shortest distance across 2.43 Å (Sr–O, the film's atom first); contacts within 1.17 times their covalent radii and 0.7 Å of both atoms' shortest: Sr–O 8.7 per nm² at 2.43–2.63 Å, Ge–Zn 2.2 per nm² at 2.48 Å", "structure": {"cell_A": [[0.041, 4.908, 0.0], [-9.322, 0.0, 0.0], [0.0, 0.0, 60.48]], "symbols": "O O Zn W O O O O W Zn O O O O Zn W O O O O W Zn O O O O Zn W O O O O W Zn O O O O Zn W O O O O W Zn O O O O Zn W O O O O W Zn O O O O Zn W O O O O W Zn O O O O Zn W O O O O W Zn O O O O Zn W O O O O W Zn O O Sr Sr Ge Ge Sr Sr Sr Sr Ge Ge Sr Sr Sr Sr Ge Ge Sr Sr Sr Sr Ge Ge Sr Sr Sr Sr Ge Ge Sr Sr Sr Sr Ge Ge Sr Sr", "substrate_atoms": 96, "positions_from_the_learned_potential_A": [[-3.43, 4.59, 6.52], [-1.18, 2.78, 6.52], [-4.66, 1.24, 7.05], [-2.31, 3.69, 7.56], [-3.35, 2.19, 8.09], [-1.3, 0.28, 8.09], [-1.3, 2.75, 9.27], [-3.31, 4.62, 9.27], [-2.32, 1.23, 9.74], [0.03, 3.68, 10.48], [-1.13, 0.47, 10.84], [-3.51, 1.98, 10.84], [-3.49, 4.43, 12.21], [-1.11, 2.93, 12.21], [-4.65, 1.23, 12.53], [-2.3, 3.68, 13.32], [-3.33, 2.14, 13.76], [-1.31, 0.32, 13.76], [-1.29, 2.77, 14.96], [-3.31, 4.59, 14.96], [-2.32, 1.23, 15.4], [0.03, 3.68, 16.2], [-1.13, 0.48, 16.51], [-3.51, 1.98, 16.51], [-3.49, 4.43, 17.9], [-1.11, 2.93, 17.9], [-4.65, 1.23, 18.22], [-2.3, 3.68, 19.01], [-3.33, 2.14, 19.45], [-1.31, 0.32, 19.45], [-1.29, 2.77, 20.65], [-3.31, 4.59, 20.65], [-2.32, 1.23, 21.09], [0.03, 3.68, 21.88], [-1.13, 0.48, 22.2], [-3.51, 1.98, 22.2], [-3.48, 4.46, 23.61], [-1.1, 2.97, 23.62], [-4.66, 1.22, 23.85], [-2.25, 3.77, 24.7], [-3.33, 2.24, 25.16], [-1.31, 0.42, 25.11], [-1.24, 2.89, 26.39], [-3.31, 4.72, 26.33], [-2.32, 1.37, 26.71], [0.03, 3.69, 27.89], [-1.2, 0.54, 27.86], [-3.39, 2.19, 27.95], [-8.09, 4.59, 6.52], [-5.84, 2.78, 6.52], [0.0, 1.24, 7.05], [-6.97, 3.69, 7.56], [-8.01, 2.19, 8.09], [-5.96, 0.28, 8.09], [-5.96, 2.75, 9.27], [-7.97, 4.62, 9.27], [-6.98, 1.23, 9.74], [-4.63, 3.68, 10.48], [-5.79, 0.47, 10.84], [-8.18, 1.98, 10.84], [-8.15, 4.43, 12.21], [-5.77, 2.93, 12.21], [0.01, 1.23, 12.53], [-6.96, 3.68, 13.32], [-7.99, 2.14, 13.76], [-5.97, 0.32, 13.76], [-5.95, 2.77, 14.96], [-7.97, 4.59, 14.96], [-6.98, 1.23, 15.4], [-4.63, 3.68, 16.2], [-5.79, 0.48, 16.51], [-8.17, 1.98, 16.51], [-8.15, 4.43, 17.9], [-5.77, 2.93, 17.9], [0.01, 1.23, 18.22], [-6.96, 3.68, 19.01], [-7.99, 2.14, 19.45], [-5.97, 0.32, 19.45], [-5.95, 2.77, 20.65], [-7.97, 4.59, 20.65], [-6.98, 1.23, 21.09], [-4.63, 3.68, 21.88], [-5.79, 0.48, 22.2], [-8.17, 1.98, 22.2], [-8.15, 4.39, 23.64], [-5.79, 2.9, 23.63], [-9.3, 1.23, 23.8], [-7.01, 3.59, 24.73], [-7.99, 2.04, 25.16], [-5.97, 0.21, 25.2], [-5.94, 2.64, 26.36], [-8.01, 4.48, 26.43], [-6.97, 1.08, 26.78], [-4.62, 3.69, 27.26], [-5.88, 0.27, 28.0], [-8.08, 1.91, 27.93], [-5.26, 3.69, 53.96], [-9.15, 3.71, 53.59], [-7.15, 1.24, 52.73], [-2.49, 3.67, 52.16], [-4.15, 1.23, 51.51], [-0.52, 1.24, 50.6], [-6.58, 3.69, 50.15], [-2.83, 3.69, 49.0], [-4.57, 1.25, 48.29], [-9.21, 3.7, 48.17], [-7.53, 1.24, 47.39], [-1.94, 1.22, 46.33], [-5.2, 3.7, 45.97], [-8.94, 3.68, 44.9], [-7.25, 1.22, 44.13], [-2.57, 3.68, 44.01], [-4.29, 1.23, 43.24], [-0.56, 1.25, 42.17], [-6.58, 3.68, 41.81], [-2.84, 3.7, 40.74], [-4.57, 1.25, 39.97], [-9.21, 3.7, 39.85], [-7.53, 1.24, 39.08], [-1.94, 1.22, 38.01], [-5.2, 3.7, 37.65], [-8.94, 3.68, 36.59], [-7.25, 1.22, 35.81], [-2.57, 3.68, 35.7], [-4.3, 1.24, 35.01], [-0.47, 1.24, 33.68], [-6.64, 3.67, 33.25], [-3.01, 3.7, 32.48], [-4.75, 1.25, 32.0], [-0.03, 3.69, 31.04], [-7.26, 1.16, 30.11], [-2.06, 1.3, 29.97]], "relaxed_positions_A": [[-3.43, 4.59, 6.52], [-1.18, 2.78, 6.52], [-4.66, 1.24, 7.05], [-2.31, 3.69, 7.56], [-3.35, 2.19, 8.09], [-1.3, 0.28, 8.09], [-1.3, 2.75, 9.27], [-3.31, 4.62, 9.27], [-2.32, 1.23, 9.74], [0.03, 3.68, 10.48], [-1.13, 0.47, 10.84], [-3.51, 1.98, 10.84], [-3.49, 4.43, 12.21], [-1.11, 2.93, 12.21], [-4.65, 1.23, 12.53], [-2.3, 3.68, 13.32], [-3.33, 2.14, 13.76], [-1.31, 0.32, 13.76], [-1.29, 2.77, 14.96], [-3.31, 4.59, 14.96], [-2.32, 1.23, 15.4], [0.03, 3.68, 16.2], [-1.13, 0.48, 16.51], [-3.51, 1.98, 16.51], [-3.49, 4.43, 17.9], [-1.11, 2.93, 17.9], [-4.65, 1.23, 18.22], [-2.3, 3.68, 19.01], [-3.33, 2.14, 19.45], [-1.31, 0.32, 19.45], [-1.29, 2.77, 20.65], [-3.31, 4.59, 20.65], [-2.32, 1.23, 21.09], [0.03, 3.68, 21.88], [-1.13, 0.48, 22.2], [-3.51, 1.98, 22.2], [-3.49, 4.44, 23.57], [-1.11, 2.94, 23.57], [-4.67, 1.21, 23.93], [-2.29, 3.71, 24.68], [-3.37, 2.19, 25.12], [-1.33, 0.36, 25.1], [-1.26, 2.78, 26.28], [-3.3, 4.66, 26.3], [-2.26, 1.3, 26.72], [0.13, 3.78, 28.63], [-1.21, 0.47, 27.91], [-3.38, 2.14, 27.9], [-8.09, 4.59, 6.52], [-5.84, 2.78, 6.52], [0.0, 1.24, 7.05], [-6.97, 3.69, 7.56], [-8.01, 2.19, 8.09], [-5.96, 0.28, 8.09], [-5.96, 2.75, 9.27], [-7.97, 4.62, 9.27], [-6.98, 1.23, 9.74], [-4.63, 3.68, 10.48], [-5.79, 0.47, 10.84], [-8.18, 1.98, 10.84], [-8.15, 4.43, 12.21], [-5.77, 2.93, 12.21], [0.01, 1.23, 12.53], [-6.96, 3.68, 13.32], [-7.99, 2.14, 13.76], [-5.97, 0.32, 13.76], [-5.95, 2.77, 14.96], [-7.97, 4.59, 14.96], [-6.98, 1.23, 15.4], [-4.63, 3.68, 16.2], [-5.79, 0.48, 16.51], [-8.17, 1.98, 16.51], [-8.15, 4.43, 17.9], [-5.77, 2.93, 17.9], [0.01, 1.23, 18.22], [-6.96, 3.68, 19.01], [-7.99, 2.14, 19.45], [-5.97, 0.32, 19.45], [-5.95, 2.77, 20.65], [-7.97, 4.59, 20.65], [-6.98, 1.23, 21.09], [-4.63, 3.68, 21.88], [-5.79, 0.48, 22.2], [-8.17, 1.98, 22.2], [-8.15, 4.41, 23.62], [-5.8, 2.9, 23.6], [-9.3, 1.23, 23.89], [-6.98, 3.63, 24.73], [-7.99, 2.07, 25.16], [-5.95, 0.23, 25.17], [-5.96, 2.69, 26.35], [-8.01, 4.57, 26.38], [-7.04, 1.14, 26.8], [-4.62, 3.68, 27.29], [-5.88, 0.32, 27.95], [-8.06, 1.97, 28.02], [-5.19, 3.76, 53.95], [-9.08, 3.78, 53.57], [-7.07, 1.31, 52.72], [-2.42, 3.74, 52.15], [-4.07, 1.3, 51.5], [-0.44, 1.31, 50.59], [-6.5, 3.75, 50.14], [-2.75, 3.76, 48.99], [-4.49, 1.32, 48.28], [-9.13, 3.77, 48.16], [-7.45, 1.31, 47.38], [-1.87, 1.29, 46.32], [-5.12, 3.77, 45.96], [-8.86, 3.75, 44.89], [-7.18, 1.29, 44.12], [-2.5, 3.74, 44.0], [-4.22, 1.3, 43.22], [-0.48, 1.31, 42.16], [-6.5, 3.75, 41.8], [-2.77, 3.77, 40.73], [-4.49, 1.32, 39.96], [-9.13, 3.77, 39.84], [-7.45, 1.31, 39.07], [-1.87, 1.29, 38.0], [-5.12, 3.77, 37.64], [-8.86, 3.75, 36.57], [-7.18, 1.29, 35.8], [-2.5, 3.74, 35.69], [-4.26, 1.3, 35.0], [-0.45, 1.31, 33.78], [-6.56, 3.73, 33.26], [-2.93, 3.78, 32.5], [-4.62, 1.34, 31.97], [0.04, 3.76, 31.1], [-7.05, 1.2, 30.13], [-2.1, 1.39, 29.98]], "largest_force_eV_per_A": 0.077}, "notes_on_the_results": {"warnings": ["In r²SCAN's narrower gaps the two crystals' bands overlap, so charge that passes between them may make the offsets too small.", "The crystals have begun to react or mix, and the values include that. These atoms have lost at least half of their shortest bonds to their own crystal, and are bonded to the other: 1 Zn of ZnWO₄ (from O to Ge)."]}, "run_times": ["structure search with the learned potential PET-MAD and D3 (132 atoms): 255 s on 16 vCPUs (AMD EPYC).", "r²SCAN+rVV10 potentials and edges of a bulk crystal in our DFT code, 2 runs (12 atoms): 7 to 11 s each on 16 vCPUs (AMD EPYC, Intel Xeon).", "HSE06 band edges of a bulk crystal in our DFT code, 2 runs (12 atoms): 9 to 15 s each on 16 vCPUs (AMD EPYC, Intel Xeon).", "r²SCAN+rVV10 relaxation of a slab in our DFT code, 3 runs (36 to 132 atoms): 96 to 739 s each on 16 vCPUs (Intel Xeon).", "r²SCAN+rVV10 single point of a slab in our DFT code, 3 runs (36 to 132 atoms): 20 to 397 s each on 16 vCPUs (AMD EPYC, Intel Xeon)."]}